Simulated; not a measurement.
{"title": "Diffusion of Li through Ti₂N, as an interstitial", "series": ["Guests in Ti₂N, between the sites", "Li in conducting nitrides, between the sites"], "method": "Plane-wave PAW DFT in our DFT code, in a neutral periodic cell of the ideal crystal, of fixed size, at 0 K, with no zero-point energy or spin–orbit coupling. The learned potential PET-MAD-S 1.6 proposed starting structures, and gives none of the values. r²SCAN relaxed them with quicker settings: a 2×2×2 k-mesh, a smearing of 0.2 eV, coarser grids, larger cores for a host's late metals, and plane waves that fade out around 390 eV. r²SCAN's energies are single points at those structures, on a 6×6×6 mesh (interpolated from a coarser one) with that cutoff at 510 eV and a search for lower electronic and magnetic states, and are extrapolated from a smearing of 0.1 eV to none. PBEsol, RPBE and optB86b-vdW gave single points on the coarse mesh, with spin only where r²SCAN has moments and with those structures stretched to each one's own lattice, and take r²SCAN's correction for the mesh.", "search": "The potential found 8 forms and tried 43 paths between them. r²SCAN then made 8 relaxations, screened the saddles that could matter by single points, and made 10 climbing-image elastic bands, from bent starts. No saddle's vibrations were calculated. The search lets the guest push out a host atom that stays near, but adds no other defect to the ideal crystal. This is diffusion through the perfect lattice, while in a real film grain boundaries are often much faster.", "definitions": "The migration barrier is the highest saddle of the lowest path found on which the guest can travel without end, over the defect's lowest form. The highest saddle over the guest's own element is the solution energy plus the barrier. The guest comes from body-centred cubic Li. A relaxation volume is by how much the defect would swell the crystal at a fixed shape (which the bulk modulus also assumes), and directions are on the conventional cell's three axes.", "known_errors": "Interstitials' barriers in compounds haven't been checked against measurements. In tests, a final mesh 1.6 times as dense moved 9 barriers by 0.01 eV on average (0.4% of their size, and 0.03 eV at most), and 21 vacancies' formation energies by 0.03 eV on average (1.4% of their size, and 0.13 eV at most). Cells of twice the size moved 14 barriers by 0.09 eV on average (3.0% of their size, and 0.39 eV at most), and 12 vacancies' formation energies by 0.07 eV on average (2.3% of their size, and 0.29 eV at most). VASP in our DFT code's place moved 7 barriers by 0.01 eV on average (0.3% of their size, and 0.02 eV at most), and 4 vacancies' formation energies by 0.01 eV on average (0.3% of their size, and 0.02 eV at most). The search can miss a lower path or form. Of 53 routes that a test searched again, twice as hard and with other potentials, 4 ended with a saddle or a resting form over 0.1 eV lower, and 2 with one that much higher, by up to 23% of the barrier. ", "doubts": ["Some of these results are doubtful; see the notes after them."], "host": {"name": "Ti₂N", "structure": "anti-rutile", "space_group": "P4_2/mnm (136)", "r²SCAN lattice constants, Å": [4.935, 4.935, 3.023], "r²SCAN bulk modulus, GPa": 217, "supercell": "96 sites, at least 11.57 Å from their images", "formation energy, eV per atom": {"r²SCAN": -1.47, "PBEsol": -1.47, "RPBE": -1.18, "optB86b-vdW": -1.45}, "r²SCAN chemical potentials, in eV from the pure elements'": {"Ti-rich": {"Ti": 0.0, "N": -4.4}, "N-rich": {"Ti": -2.2, "N": 0.0}}}, "values": {"migration barrier, eV": {"r²SCAN": 0.02, "PBEsol": 0.02, "RPBE": 0.02, "optB86b-vdW": 0.02}, "solution energy, eV": {"r²SCAN": 3.61, "PBEsol": 3.46, "RPBE": 3.48, "optB86b-vdW": 3.38}, "highest saddle over the guest's own element, eV": {"r²SCAN": 3.63, "PBEsol": 3.48, "RPBE": 3.5, "optB86b-vdW": 3.4}, "directions": "That barrier is for travel along [0 0 1] or any equivalent.", "migration barrier in all three dimensions, eV": {"r²SCAN": 1.08, "PBEsol": 1.19, "RPBE": 1.15, "optB86b-vdW": 1.17}, "agreement": "r²SCAN, PBEsol, RPBE and optB86b-vdW put the migration barrier from 0.02 to 0.02 eV."}, "rates": {"about": "Each is log₁₀ of a rate in s⁻¹, as ν exp(−E/kT) with that functional's energy. ν is 5.9 THz, the frequency in a sine-shaped well of the limiting hop's r²SCAN height, length and mass. That leaves out the entropy and the number of equivalent hops, which can add two or more decades, and an error of 0.1 eV is 0.75 decades at 400 °C. Where the barrier is under a few kT, this law doesn't hold.", "one interstitial's passages over the highest saddle": {"100 °C": {"r²SCAN": 12.5, "PBEsol": 12.5, "RPBE": 12.5, "optB86b-vdW": 12.5}, "400 °C": {"r²SCAN": 12.6, "PBEsol": 12.6, "RPBE": 12.6, "optB86b-vdW": 12.6}, "800 °C": {"r²SCAN": 12.7, "PBEsol": 12.7, "RPBE": 12.7, "optB86b-vdW": 12.7}}}, "the lowest form, in r²SCAN": {"form": "The guest lies off the sites, 1.79 Å from the nearest.", "guest's nearest atoms' distances, Å": {"Ti": [2.13, 2.14, 2.23, 2.44, 2.52], "N": [2.13, 2.59]}, "guest's moment, μB": 0.0, "relaxation volume, Å³": 6.9, "atoms around the guest (x y z from it, Å)": "Ti 1.11 1.40 -1.15; N -0.10 2.08 0.47; Ti -1.87 0.88 0.55; Ti 1.56 -1.50 0.54; Ti -1.21 -1.86 -1.02; Ti 0.90 1.17 2.04; N 2.38 -0.30 -0.99; N -2.61 -0.29 -0.99; N -0.10 -2.79 0.50; Ti -1.09 -1.72 1.98; Ti -1.55 0.70 -2.49; Ti 1.33 -1.25 -2.48; N 2.38 -0.31 2.02; N -2.62 -0.28 2.04; N -0.11 2.21 -2.55; Ti 3.36 0.71 0.51"}, "the highest saddle, in r²SCAN": {"on a hop in which": "the guest moves 1.0 Å", "guest's nearest atoms' distances, Å": {"N": [2.05], "Ti": [2.1, 2.21, 2.27, 2.27, 2.61, 2.61]}, "guest's moment, μB": 0.0, "relaxation volume, Å³": 7.0, "atoms around the guest (x y z from it, Å)": "N -2.05 0.11 0.00; Ti -0.88 1.90 0.00; Ti 1.53 -1.58 0.00; Ti -1.25 -0.99 -1.61; Ti -1.25 -0.99 1.61; Ti 1.80 1.15 -1.50; Ti 1.79 1.15 1.50; N 2.79 0.10 0.00; N 0.33 -2.39 -1.51; N 0.33 -2.39 1.51; N 0.30 2.63 -1.51; N 0.30 2.63 1.52; Ti -0.69 -3.35 0.00; Ti -0.70 1.60 -3.01; Ti -0.70 1.60 3.01"}, "path": {"about": "Energies here are r²SCAN's with the quicker settings, over form A, which is the lowest with the final ones. These hops can be repeated without end, and each round advances the guest by 1.51 Å along [0 0 1] on average.", "forms": {"A": {"energy, eV": 0.0, "form": "The guest lies off the sites, 1.79 Å from the nearest."}}, "hops": [{"from": "A", "to": "A", "in which": "the guest moves 1.0 Å", "top, eV": 0.02}, {"from": "A", "to": "A", "in which": "the guest moves 0.67 Å", "top, eV": 0.01}]}, "notes_on_the_results": {"doubts": ["In at least one method the saddle hardly lies above the resting form, or lies below it, so that method's barrier is too small to resolve at these structures."]}, "run_times": ["r²SCAN relaxation of the perfect supercell, in our DFT code (96 atoms): 59 s on 16 vCPUs (AMD EPYC).", "r²SCAN single points at the full cutoff, on the fine mesh with a search for lower electronic states, and on the coarse mesh, in our DFT code, 5 runs (96 to 97 atoms): 622 to 1,675 s each on 16 vCPUs (AMD EPYC, Intel Xeon).", "single points in PBEsol, RPBE, optB86b-vdW, in our DFT code, 2 runs (96 to 97 atoms): 85 to 1,819 s each on 8 vCPUs (AMD EPYC, Intel Xeon).", "relaxations of a reference crystal or molecule in each functional, in our DFT code, 8 runs (2 to 6 atoms): 4 to 43 s each on 8 vCPUs (AMD EPYC).", "a search for forms and paths with the learned potential PET-MAD-S 1.6, which only proposes structures (97 atoms): 698 s on 8 vCPUs (Intel Xeon).", "a stretch of the search for the lowest path, which is many r²SCAN relaxations and elastic bands, in our DFT code, 4 runs (97 atoms): 347 to 3,072 s each on 16 vCPUs (Intel Xeon)."]}